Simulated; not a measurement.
{"kind": "a ferroelectric domain wall in a random alloy", "material": "Zr₀.₇₅₀Ti₀.₂₅₀O₂", "phase": "the polar orthorhombic phase (Pca2₁), with its long axis a, its polar and spacer layers of oxygen stacked along b, and its polar axis c. Its non-polar parent is taken as the cubic fluorite", "condition": "on its own relaxed lattice", "wall": "180° wall on (010), with the tetragonal pattern kept and the polar layers in register", "domains": "B is A under the operation (−a,b,−c) about a cation's site of the cubic fluorite. The tetragonal pattern is the oxygen columns' alternating shift along a.", "route": "As the wall moves, each oxygen stays within its own tetrahedron of cations.", "method": "Plane-wave PAW DFT at 0 K, with no applied field and no zero-point energy, in the DFT code, whose builds are named with the runs below. The main method is r²SCAN+rVV10, on whose forces the structures were relaxed. The periodic cell has 216 sites and two walls, and is 45 Å long. The learned potential PET-MAD proposed some starts and steps.", "no_result": "On relaxing in r²SCAN+rVV10, even a single domain didn't stay polar throughout. In its two polarities, 1 and 0 of its 18 rows went nearly halfway to reversing, or further.", "run_times": ["r²SCAN+rVV10 relaxation of the unit cell, with starts or steps proposed by the learned potential PET-MAD, and its Berry phases (12 atoms): 42 s on 8 vCPUs (AMD EPYC).", "r²SCAN+rVV10 relaxations and elastic bands of a clean wall in the DFT code, with starts or steps proposed by the learned potential PET-MAD and a rough term for long-range fields (108 atoms): 2,307 s on 16 vCPUs (AMD EPYC).", "r²SCAN+rVV10 single points, with a search for lower electronic states (108 atoms): 869 s on 16 vCPUs (AMD EPYC).", "r²SCAN+rVV10 relaxations of the alloy's two single domains, in the DFT code, with starts or steps proposed by the learned potential PET-MAD (216 atoms): 3,241 s on 16 vCPUs (Intel Xeon)."]}